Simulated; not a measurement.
{"reaction": "ReF6 + SiCl2 → Re(SiCl2F)F5", "what": "Insertion in the gas: SiCl2 inserts into the Re–F bond.", "about": "One reaction of two uncharged molecules in the gas. The first is a precursor for atomic layer or chemical vapour deposition, a fragment of one or the product of its earlier exchanges, and the other a co-reactant, etchant, by-product or radical that it may meet. Such reactions run where doses overlap, and are only analogues of those on a surface. The reaction was listed by rule, so the same pair may react faster in another way, and its molecules may never have been made. Each is taken as a monomer, though some, such as BH3 and many of Al's, dimerise. Formulas show which atoms are joined, and no multiple bonds.", "method": {"program": "PySCF 2.15.1, in Gaussian basis sets with density fitting. Elements beyond Kr have scalar-relativistic core potentials, and lighter ones no relativity.", "search": "The learned potential OrbMol-v2 searched each molecule's shapes, conformers and spins. It sought the path from random guesses with the bonds half made, and by drawing the free molecules together, and followed each saddle down on both sides. Isomers of one complex are taken to interconvert freely.", "structures": "The lowest few forms of each molecule and the lowest path's saddles were relaxed in ωB97X-D3(BJ), in def2-TZVP with def2-SVP on C and H. So were that path's intermediates, and the reactants' complex and the deepest one where the potential binds them by over 34 kJ/mol, in one whole spin. That functional also gave the harmonic vibrations (by finite differences), the dipoles, the Mayer bond orders and the Hirshfeld charges, whose free atoms are spherical, spin-restricted Hartree–Fock ones."}, "no_result": "No minimum was found in which Re(SiCl2F)F5 stays as it's written. In ωB97X-D3(BJ) the lowest of its 2 starts relaxed to a form in which a new F–Si bond has formed. So no path was sought.", "run_times": ["search over shapes, conformers and spins, with the learned potential OrbMol-v2, 3 runs (3 to 10 atoms): 10 to 37 s each on 4 vCPUs (AMD EPYC, Intel Xeon).", "ωB97X-D3(BJ) relaxations and vibrations, and single points in four functionals, in PySCF, 2 runs (7 to 10 atoms): 1,198 to 4,221 s each on 16 vCPUs (AMD EPYC).", "ωB97X-D3(BJ) relaxations and vibrations, and single points in four functionals, in PySCF (3 atoms): 74 s on 4 vCPUs (AMD EPYC)."]}